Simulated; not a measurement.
{"property": "local vibrational modes of a defect", "host": "rock-salt MgO", "formula": "MgO", "defect": "an interstitial H paired with an interstitial H", "symbol": "H_i–H_i", "charge": "0", "space_group_of_the_host": "Fm-3m", "series": ["Local modes of an interstitial H paired with another defect, in rock-salt MgO", "Local modes of H_i–H_i in rock-salt MgO, by charge", "Local modes of H_i–H_i(0) across hosts"], "method": "Every value is calculated by DFT, and not measured, in the plane-wave PAW program VASP 6.6.1, and is in the meta-GGA r²SCAN unless it's under another method's name. The cell has 160 sites, on the lattice of r²SCAN in our DFT code, with one mean-value k-point, a cutoff of 500 eV and the PAW files H_GW, Mg and O_GW_new. Each run began with a rough one in PBEsol. The form and spin that it starts from were the lowest at this charge in HSE06, in a search of many sites, shapes and spins in our DFT code, on an earlier build, in which this charge is stable for some Fermi levels. That leaves out states whose carrier spreads into the host's bands. Such a search misses a lower form in about 4% of cases. r²SCAN relaxed that start, and moved each light atom (H#2 and H#1) by ±0.02 Å along three axes. The other force constants began as the perfect supercell's in r²SCAN, with guessed springs for new bonds. Those that a local mode needs were then calculated, by further moves along it, until at least 95% of it lay along calculated moves. That analysis is by our own code. To compare methods, r²SCAN, the screened hybrid HSE06 and the GGAs PBEsol and RPBE were each set to relax the defect in a cell of 78 sites with one k-point, and to move it there along the highest of those modes, up to three (only the highest of a degenerate set), allowing for a small change in their shape. All keep that one lattice. Each method's own would change its values. A stretch's anharmonic levels solve Schrödinger's equation on r²SCAN's curve along that mode alone. That leaves out its coupling to bends, rotation and the neighbours' own motion, which matters most for H between two atoms or in a strong hydrogen bond. There is no dispersion term, spin–orbit coupling, temperature or zero-point expansion of the lattice.", "lab_check": "For modes of H, r²SCAN passed a check against 43 measured lines, mostly stretches, in Si, Ge, III–V and II–VI compounds and oxides. Taking the anharmonic fundamental where one is given, it was 3.3% off on average and 12% at worst, and its changes between defects in one host were 15% off, with the right sign in all 61 that were over 3%. Ten of those stretches have only a harmonic value, which was 5% too high on average. With the same anharmonic shifts, HSE06 was about 4% off (mostly too high), PBEsol 6% (mostly too low) and RPBE 3%. Over both H and heavier atoms, 45 isotope shifts were 4.6% off. Most of the measured lines were read in abstracts, reviews and tables, and no mode in a gap of the host's bands was among them.", "known_error": "Most defects' modes in such crystals differ by under 3% between this cell and a smaller one. But among those for which the smaller was given up, as here, they differed by up to 15%, and no cell larger than this one was tried. Harder PAW files at 950 eV changed 115 defects' modes by 0.5% on average and 7% at most. Moving every atom changed three defects' by at most 0.2%. A mode near a band's edge can count as local in one cell and not in another, and one can be missed if it's weakly localised, above all in a gap, or if it lies mostly on a displaced neighbour. Under 1,000 cm⁻¹ HSE06's values, which come from its forces, are now and then rough. ", "definitions": "A local mode here lies outside the perfect crystal's phonon bands (over 1% above their top, or in a gap and 2.5% clear of them), and has at least 30% of its kinetic energy on the light atoms and their neighbours. The defect's other atoms may have modes of their own, which are given apart, and only where they were calculated and lie over 2% above the bands. The point group is that of the atoms within about 3 Å of the defect, to 0.05 Å. Modes that it makes degenerate are given as one, at their mean, since the cell's shape and its k-points can split them, and can lower the point group too. Wavenumbers are harmonic unless they're called anharmonic, and are for each element's commonest isotope. Whether a mode shows in infrared absorption or Raman scattering isn't calculated. A light atom's force constants and own wavenumbers are with every other atom held, along its three principal axes, and aren't lines of a spectrum. Its quartiles are those of the wavenumbers among which its kinetic energy along that axis is shared once all atoms move. Inside the host's bands these are rough, since they rest mostly on the perfect crystal's force constants, and are no sharp lines. A small v is a vacancy.", "notes": ["In the search r²SCAN preferred a somewhat different structure, so in r²SCAN this one may be metastable.", "As r²SCAN relaxed it, a distance about the light atoms changed by 0.41 Å, so this may not be the searched form.", "A smaller cell, of 78 sites, was tried first and given up. A light atom's bond came out 25.3% off the search's."], "structure_in_r²SCAN": {"shape": "One H lies between the sites, with 1 H at 0.79 Å, 4 Mg at 1.89 to 1.97 Å and 4 O at 1.99 to 2.11 Å. One H lies between the sites, with 1 H at 0.79 Å and 1 O at 1.32 Å. Those two atoms are 0.79 Å apart.", "point_group": "C3v", "atoms_Å": {"H#1": "0.000 0.000 0.000", "H#2": "0.459 -0.457 -0.459", "Mg#3": "1.014 -1.006 1.241", "Mg#4": "-1.240 -1.007 -1.016", "Mg#5": "1.014 1.243 -1.014", "Mg#6": "-1.139 1.142 1.136", "O#7": "1.223 -1.213 -1.225"}, "largest_force_left_eV/Å": 0.007}, "electrons_in_r²SCAN": {"net_spin_μB": 0, "least_gap_within_one_spin_at_the_k_point_eV": 4.94, "energies_of_other_net_spins_above_it_unrelaxed_with_78_sites_and_one_k_point_eV": {"2 μB": 5.62}}, "top_of_the_host's_phonon_bands_in_r²SCAN": "703 cm⁻¹, from the force constants of a perfect cell of 160 sites. Those lack the long-range field of the longest longitudinal optical waves, which may lie higher, or in a gap. Without that field a gap among the optical bands can also close, and a mode in it then isn't listed.", "local_modes": [{"r²SCAN_wavenumber_cm⁻¹": 3474, "degeneracy": 1, "lies": "394% above the host's phonon bands", "motion": "It mainly stretches H#2–H#1.", "shares_of_its_kinetic_energy": {"H#1": 0.67, "H#2": 0.33}, "moves_for_a_longest_of_1": {"H#1": "-0.58 0.58 0.58", "H#2": "0.40 -0.40 -0.40"}, "changes_of_bonds_with_those_moves": {"H#1–H#2": 1.69, "H#2–Mg#3": 0.13, "H#2–Mg#4": 0.13, "H#2–Mg#5": 0.13, "H#1–Mg#3": 0.24, "H#1–Mg#4": 0.24, "H#1–Mg#5": 0.24, "H#1–Mg#6": -1.0}, "direction_of_H#1's_move": "0° from a ⟨111⟩ direction", "isotopes_in_r²SCAN": [{"change": "D in place of H at H#2 and H#1", "wavenumber_cm⁻¹": 2460, "shift_cm⁻¹": -1013.8, "ratio_of_H's_to_D's": 1.412}], "anharmonic_in_r²SCAN": {"fundamental_cm⁻¹": "not given, as the stretch pulls on the neighbours too hard for one coordinate to describe it, which makes its harmonic value rough too", "change_in_H#2–H#1_in_Å_and_energy_in_eV": ["-0.347 3.704", "-0.174 0.528", "0.000 0.000", "0.174 0.252", "0.347 0.767", "0.521 1.394", "0.695 2.131"]}, "by_method_with_78_sites_and_one_k_point_cm⁻¹": {"r²SCAN": 3496, "HSE06": 3439, "PBEsol": 2761, "RPBE": 3549}, "methods'_range_as_%_of_their_mean": 23.8}, {"r²SCAN_wavenumber_cm⁻¹": 1614, "degeneracy": 2, "split_in_this_cell_into_cm⁻¹": [1617, 1611], "lies": "130% above the host's phonon bands", "motion": "The H₂ molecule turns, and its turning is far from harmonic.", "shares_of_its_kinetic_energy": {"H#2": 0.78, "H#1": 0.21}, "isotopes_in_r²SCAN": [{"change": "D in place of H at H#2 and H#1", "wavenumber_cm⁻¹": 1145, "shift_cm⁻¹": -469.2, "ratio_of_H's_to_D's": 1.41}], "by_method_with_78_sites_and_one_k_point_cm⁻¹": {"r²SCAN": 1620, "HSE06": 1634, "PBEsol": 1605, "RPBE": 1574}, "methods'_range_as_%_of_their_mean": 3.8}, {"r²SCAN_wavenumber_cm⁻¹": 1147, "degeneracy": 2, "split_in_this_cell_into_cm⁻¹": [1151, 1143], "lies": "63% above the host's phonon bands", "motion": "The H₂ molecule mainly rattles as a whole.", "shares_of_its_kinetic_energy": {"H#1": 0.72, "H#2": 0.19}, "isotopes_in_r²SCAN": [{"change": "D in place of H at H#2 and H#1", "wavenumber_cm⁻¹": 851, "shift_cm⁻¹": -296.1, "ratio_of_H's_to_D's": 1.348}], "by_method_with_78_sites_and_one_k_point_cm⁻¹": {"r²SCAN": 1155, "HSE06": 1138, "PBEsol": 1174, "RPBE": 1139}, "methods'_range_as_%_of_their_mean": 3.1}, {"r²SCAN_wavenumber_cm⁻¹": 1109, "degeneracy": 1, "lies": "58% above the host's phonon bands", "motion": "The H₂ molecule mainly rattles as a whole.", "shares_of_its_kinetic_energy": {"H#2": 0.5, "H#1": 0.24, "O#7": 0.19}, "moves_for_a_longest_of_1": {"H#1": "0.38 -0.44 -0.38", "H#2": "0.57 -0.60 -0.57", "O#7": "-0.09 0.09 0.09"}, "changes_of_bonds_with_those_moves": {"H#1–H#2": 0.31, "H#2–Mg#3": 0.17, "H#2–Mg#4": 0.18, "H#2–Mg#5": 0.21, "H#1–Mg#3": -0.18, "H#1–Mg#4": -0.18, "H#1–Mg#5": -0.11, "H#1–Mg#6": 0.73}, "direction_of_H#2's_move": "1° from a ⟨111⟩ direction", "isotopes_in_r²SCAN": [{"change": "D in place of H at H#2 and H#1", "wavenumber_cm⁻¹": 889, "shift_cm⁻¹": -219.8, "ratio_of_H's_to_D's": 1.247}, {"change": "¹⁸O in place of ¹⁶O at O#7", "wavenumber_cm⁻¹": 1097, "shift_cm⁻¹": -11.4}]}], "light_atoms_in_r²SCAN": [{"atom": "H#2", "neighbours_Å": {"H#1": 0.794, "Mg#3": 1.871, "Mg#4": 1.871, "Mg#5": 1.872}, "principal_axes": [{"axis": "-0.58 0.58 0.58", "force_constant_eV/Å²": 16.9, "own_wavenumber_cm⁻¹": 2136}, {"axis": "0.73 0.05 0.68", "force_constant_eV/Å²": 8.51, "own_wavenumber_cm⁻¹": 1515}, {"axis": "-0.36 -0.82 0.45", "force_constant_eV/Å²": 8.46, "own_wavenumber_cm⁻¹": 1511}], "harmonic_zero_point_energy_saved_by_D_meV": 84}, {"atom": "H#1", "neighbours_Å": {"H#2": 0.794, "Mg#3": 1.892, "Mg#4": 1.893, "Mg#5": 1.898, "Mg#6": 1.972}, "principal_axes": [{"axis": "-0.58 0.58 0.58", "force_constant_eV/Å²": 31.2, "own_wavenumber_cm⁻¹": 2903}, {"axis": "0.70 -0.02 0.72", "force_constant_eV/Å²": 5.63, "own_wavenumber_cm⁻¹": 1233}, {"axis": "-0.42 -0.82 0.39", "force_constant_eV/Å²": 5.54, "own_wavenumber_cm⁻¹": 1222}], "harmonic_zero_point_energy_saved_by_D_meV": 89}], "bonds_by_method_with_78_sites_and_one_k_point_Å": {"H#1–H#2": {"r²SCAN": 0.793, "HSE06": 0.8, "PBEsol": 0.884, "RPBE": 0.789}}, "host_crystal": {"primitive_cell_Å": ["2.1019 -2.1019 0.0000", "-2.1019 0.0000 -2.1019", "2.1019 2.1019 0.0000"], "supercell_matrices": {"160 sites": [[1, 4, 5], [-1, -2, 3], [3, -2, -1]], "78 sites": [[-1, 3, 1], [1, 3, 4], [4, 3, 2]]}}, "run_times": ["r²SCAN relaxation, force constants and local modes, in VASP, in the small cell (80 atoms): 3,134 s on 16 vCPUs (AMD EPYC).", "r²SCAN relaxation, force constants and local modes, in VASP, in the main cell (162 atoms): 3,811 s on 32 vCPUs (AMD EPYC).", "r²SCAN relaxation and displacements, in VASP, in the small cell (80 atoms): 511 s on 16 vCPUs (AMD EPYC).", "HSE06 relaxation and displacements, in VASP, in the small cell (80 atoms): 803 s on 32 vCPUs (AMD EPYC).", "PBEsol relaxation and displacements, in VASP, in the small cell (80 atoms): 429 s on 16 vCPUs (Intel Xeon).", "RPBE relaxation and displacements, in VASP, in the small cell (80 atoms): 269 s on 16 vCPUs (AMD EPYC).", "r²SCAN single point at another spin, in VASP, in the small cell (80 atoms): 100 s on 16 vCPUs (AMD EPYC)."]}